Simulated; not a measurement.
{"series": "Ni clusters on monolayer WSe₂", "what_changes": "the number of atoms", "about": "These values are gathered from the members' own records, and the series may have further members that aren't given here. A pair of members is compared in the methods that have both. The methods disagree on it if two put it in opposite orders, each by more than any stated margin, and it's otherwise too close to tell if one is within that margin. Signs are counted likewise. A percentage is null where the mean size is within the margin. Agreement between methods doesn't show that they're right.", "quantities": [{"quantity": "heaped less flat, for the whole cluster (positive if flat is lower), in eV", "methods_and_checks": ["Slab DFT in our DFT code, on the lowest flat and heaped clusters that a search with learned potentials and DFT found. Each semilocal method relaxed those, and any hybrid's or VASP's values are single points. A positive binding is a gain. One that breaks or much stretches a bond of the slab counts as reacted, and is used only where no other was found, or where most clusters react. A cluster is heaped if an atom sits on top of others, or stands over 1.2 Å above one and clearly further from the slab, so an upright one counts. Any other is called flat, and can be tilted, puckered or even three-dimensional. Either may be a saddle. This method missed our own marks against measurements. In r²SCAN+rVV10, dimers' binding on metals had a median error of 47% (0.09 eV; always guessing the measured median gives 34%), too strong in 6 of 14, with the right sign in 10 of 11 changes over 0.1 eV. Lone atoms' binding, nearly all on metals, had a median error of 26% (0.53 eV; always guessing the measured median gives 15%), too strong in 21 of 26, with the right sign in 48 of 62 changes over 0.1 eV. Whether the flat cluster of six is the lower gave the observed wetting in 50 of 59 pairs, and wrongly said 'wets' in 9 and 'does not wet' in 0, while guessing that metals alone are wetted gets 50. No nitride, silica or passivated face was among these. The search can miss a form's lowest cluster, and the slab, its mesh or a sheet's cell can be too small. A search of twice the effort from another seed, on 25 random pairs whose surface mostly stays intact, ended over 0.1 eV lower for 8 of 129 structures and as much higher for 1 (by at most 1.2 eV, or 11% of that one's binding against free atoms). It found 6 forms that the first hadn't, and missed 3. With a denser mesh (and a metal one layer thicker) or a wider sheet, the binding per atom of 12 clusters of four against free atoms moved by at most 0.09 eV (2%). Heaped less flat moved by at most 0.11 eV (10% of its mean size), but for one case whose new search missed the lowest heap, by 2.0 eV."], "members": [{"member": "2 atoms", "note": "Its flat form's atoms differ in height by 1.5 Å, so that form isn't a level layer. Its own record lists doubts.", "r²SCAN+rVV10": 0.81, "PBEsol": 1.42, "rev-vdW-DF2": 1.01, "HSE06+D3(BJ)": 0.2}, {"member": "3 atoms", "note": "Its flat form's atoms differ in height by 1.4 Å, so that form isn't a level layer. A reacted structure lies 1.6 eV lower in r²SCAN+rVV10. Its own record lists doubts.", "r²SCAN+rVV10": 0.52, "rev-vdW-DF2": 0.55}, {"member": "4 atoms", "note": "Its flat form's atoms differ in height by 1.3 Å, so that form isn't a level layer. A reacted structure lies 2.1 eV lower in r²SCAN+rVV10. Its own record lists doubts.", "r²SCAN+rVV10": -0.65, "PBEsol": -1.19, "rev-vdW-DF2": -0.79, "HSE06+D3(BJ)": -0.31}, {"member": "5 atoms", "note": "Its flat form's atoms differ in height by 1.3 Å, so that form isn't a level layer. A reacted structure lies 3.2 eV lower in r²SCAN+rVV10. Its own record lists doubts.", "r²SCAN+rVV10": -0.9, "PBEsol": -0.69, "rev-vdW-DF2": -0.82}, {"member": "6 atoms", "note": "Its flat form's atoms differ in height by 1.2 Å, so that form isn't a level layer. Its own record lists doubts.", "r²SCAN+rVV10": -1.36, "PBEsol": -0.71, "rev-vdW-DF2": -1.05, "HSE06+D3(BJ)": -1.2}], "agreement": {"margin": 0.05, "all methods": {"on_each_member's_sign": {"agree": 5, "disagree": 0}, "on_each_pair's_order": {"agree": 7, "disagree": 2, "too_close_to_tell": 1}}, "rev-vdW-DF2 against r²SCAN+rVV10": {"on_each_member's_sign": {"agree": 5, "disagree": 0}, "on_each_pair's_order": {"agree": 9, "disagree": 0, "too_close_to_tell": 1}, "mean_difference": 0.096, "mean_absolute_difference_as_percent_of_the_mean_size": 17.9, "mean_absolute_difference_in_changes_between_members_as_percent_of_their_mean_size": 18.6}, "PBEsol against r²SCAN+rVV10": {"on_each_member's_sign": {"agree": 4, "disagree": 0}, "on_each_pair's_order": {"agree": 3, "disagree": 2, "too_close_to_tell": 1}, "mean_difference": 0.233, "mean_absolute_difference_as_percent_of_the_mean_size": 54.0, "mean_absolute_difference_in_changes_between_members_as_percent_of_their_mean_size": 58.7}, "HSE06+D3(BJ) against r²SCAN+rVV10": {"on_each_member's_sign": {"agree": 3, "disagree": 0}, "on_each_pair's_order": {"agree": 3, "disagree": 0}, "mean_difference": -0.0367, "mean_absolute_difference_as_percent_of_the_mean_size": 39.4, "mean_absolute_difference_in_changes_between_members_as_percent_of_their_mean_size": 43.8}}}, {"quantity": "binding of the last atom, against a lone adatom, in eV", "methods_and_checks": ["Slab DFT in our DFT code, on the lowest flat and heaped clusters that a search with learned potentials and DFT found. Each semilocal method relaxed those, and any hybrid's or VASP's values are single points. A positive binding is a gain. One that breaks or much stretches a bond of the slab counts as reacted, and is used only where no other was found, or where most clusters react. A cluster is heaped if an atom sits on top of others, or stands over 1.2 Å above one and clearly further from the slab, so an upright one counts. Any other is called flat, and can be tilted, puckered or even three-dimensional. Either may be a saddle. This method missed our own marks against measurements. In r²SCAN+rVV10, dimers' binding on metals had a median error of 47% (0.09 eV; always guessing the measured median gives 34%), too strong in 6 of 14, with the right sign in 10 of 11 changes over 0.1 eV. Lone atoms' binding, nearly all on metals, had a median error of 26% (0.53 eV; always guessing the measured median gives 15%), too strong in 21 of 26, with the right sign in 48 of 62 changes over 0.1 eV. Whether the flat cluster of six is the lower gave the observed wetting in 50 of 59 pairs, and wrongly said 'wets' in 9 and 'does not wet' in 0, while guessing that metals alone are wetted gets 50. No nitride, silica or passivated face was among these. The search can miss a form's lowest cluster, and the slab, its mesh or a sheet's cell can be too small. A search of twice the effort from another seed, on 25 random pairs whose surface mostly stays intact, ended over 0.1 eV lower for 8 of 129 structures and as much higher for 1 (by at most 1.2 eV, or 11% of that one's binding against free atoms). It found 6 forms that the first hadn't, and missed 3. With a denser mesh (and a metal one layer thicker) or a wider sheet, the binding per atom of 12 clusters of four against free atoms moved by at most 0.09 eV (2%). Heaped less flat moved by at most 0.11 eV (10% of its mean size), but for one case whose new search missed the lowest heap, by 2.0 eV."], "members": [{"member": "2 atoms", "note": "Its flat form's atoms differ in height by 1.5 Å, so that form isn't a level layer. Its own record lists doubts.", "r²SCAN+rVV10": 0.08, "PBEsol": -0.07, "rev-vdW-DF2": 0.01, "HSE06+D3(BJ)": -0.22}, {"member": "3 atoms", "note": "Its flat form's atoms differ in height by 1.4 Å, so that form isn't a level layer. A reacted structure lies 1.6 eV lower in r²SCAN+rVV10. Its own record lists doubts.", "r²SCAN+rVV10": 0.35, "PBEsol": 0.35, "rev-vdW-DF2": 0.35}, {"member": "4 atoms", "note": "Its flat form's atoms differ in height by 1.3 Å, so that form isn't a level layer. A reacted structure lies 2.1 eV lower in r²SCAN+rVV10. Its own record lists doubts.", "r²SCAN+rVV10": 0.21, "PBEsol": 0.16, "rev-vdW-DF2": 0.28}, {"member": "5 atoms", "note": "Its flat form's atoms differ in height by 1.3 Å, so that form isn't a level layer. A reacted structure lies 3.2 eV lower in r²SCAN+rVV10. Its own record lists doubts.", "r²SCAN+rVV10": 0.58, "PBEsol": 0.16, "rev-vdW-DF2": 0.46}, {"member": "6 atoms", "note": "Its flat form's atoms differ in height by 1.2 Å, so that form isn't a level layer. Its own record lists doubts.", "r²SCAN+rVV10": 0.99, "PBEsol": 0.42, "rev-vdW-DF2": 0.74}], "agreement": {"margin": 0.05, "all methods": {"on_each_member's_sign": {"agree": 4, "disagree": 1}, "on_each_pair's_order": {"agree": 8, "disagree": 1, "too_close_to_tell": 1}}, "PBEsol against r²SCAN+rVV10": {"on_each_member's_sign": {"agree": 4, "disagree": 1}, "on_each_pair's_order": {"agree": 8, "disagree": 1, "too_close_to_tell": 1}, "mean_difference": -0.238, "mean_absolute_difference_as_percent_of_the_mean_size": 53.8, "mean_absolute_difference_in_changes_between_members_as_percent_of_their_mean_size": 68.9}, "rev-vdW-DF2 against r²SCAN+rVV10": {"on_each_member's_sign": {"agree": 4, "disagree": 0, "too_close_to_tell": 1}, "on_each_pair's_order": {"agree": 10, "disagree": 0}, "mean_difference": -0.074, "mean_absolute_difference_as_percent_of_the_mean_size": 23.1, "mean_absolute_difference_in_changes_between_members_as_percent_of_their_mean_size": 34.7}}}, {"quantity": "energy per atom over the bulk metal, in eV", "methods_and_checks": ["Slab DFT in our DFT code, on the lowest flat and heaped clusters that a search with learned potentials and DFT found. Each semilocal method relaxed those, and any hybrid's or VASP's values are single points. A positive binding is a gain. One that breaks or much stretches a bond of the slab counts as reacted, and is used only where no other was found, or where most clusters react. A cluster is heaped if an atom sits on top of others, or stands over 1.2 Å above one and clearly further from the slab, so an upright one counts. Any other is called flat, and can be tilted, puckered or even three-dimensional. Either may be a saddle. This method missed our own marks against measurements. In r²SCAN+rVV10, dimers' binding on metals had a median error of 47% (0.09 eV; always guessing the measured median gives 34%), too strong in 6 of 14, with the right sign in 10 of 11 changes over 0.1 eV. Lone atoms' binding, nearly all on metals, had a median error of 26% (0.53 eV; always guessing the measured median gives 15%), too strong in 21 of 26, with the right sign in 48 of 62 changes over 0.1 eV. Whether the flat cluster of six is the lower gave the observed wetting in 50 of 59 pairs, and wrongly said 'wets' in 9 and 'does not wet' in 0, while guessing that metals alone are wetted gets 50. No nitride, silica or passivated face was among these. The search can miss a form's lowest cluster, and the slab, its mesh or a sheet's cell can be too small. A search of twice the effort from another seed, on 25 random pairs whose surface mostly stays intact, ended over 0.1 eV lower for 8 of 129 structures and as much higher for 1 (by at most 1.2 eV, or 11% of that one's binding against free atoms). It found 6 forms that the first hadn't, and missed 3. With a denser mesh (and a metal one layer thicker) or a wider sheet, the binding per atom of 12 clusters of four against free atoms moved by at most 0.09 eV (2%). Heaped less flat moved by at most 0.11 eV (10% of its mean size), but for one case whose new search missed the lowest heap, by 2.0 eV."], "members": [{"member": "2 atoms", "note": "Its flat form's atoms differ in height by 1.5 Å, so that form isn't a level layer. Its own record lists doubts.", "r²SCAN+rVV10": 2.22, "PBEsol": 2.1, "rev-vdW-DF2": 2.08}, {"member": "3 atoms", "note": "Its flat form's atoms differ in height by 1.4 Å, so that form isn't a level layer. A reacted structure lies 1.6 eV lower in r²SCAN+rVV10. Its own record lists doubts.", "r²SCAN+rVV10": 2.11, "PBEsol": 1.98, "rev-vdW-DF2": 1.97}, {"member": "4 atoms", "note": "Its flat form's atoms differ in height by 1.3 Å, so that form isn't a level layer. A reacted structure lies 2.1 eV lower in r²SCAN+rVV10. Its own record lists doubts.", "r²SCAN+rVV10": 2.1, "PBEsol": 1.96, "rev-vdW-DF2": 1.93}, {"member": "5 atoms", "note": "Its flat form's atoms differ in height by 1.3 Å, so that form isn't a level layer. A reacted structure lies 3.2 eV lower in r²SCAN+rVV10. Its own record lists doubts.", "r²SCAN+rVV10": 2.01, "PBEsol": 1.95, "rev-vdW-DF2": 1.87}, {"member": "6 atoms", "note": "Its flat form's atoms differ in height by 1.2 Å, so that form isn't a level layer. Its own record lists doubts.", "r²SCAN+rVV10": 1.89, "PBEsol": 1.9, "rev-vdW-DF2": 1.78}], "agreement": {"margin": 0.04, "all methods": {"on_each_member's_sign": {"agree": 5, "disagree": 0}, "on_each_pair's_order": {"agree": 7, "disagree": 0, "too_close_to_tell": 3}}, "PBEsol against r²SCAN+rVV10": {"on_each_member's_sign": {"agree": 5, "disagree": 0}, "on_each_pair's_order": {"agree": 7, "disagree": 0, "too_close_to_tell": 3}, "mean_difference": -0.088, "mean_absolute_difference_as_percent_of_the_mean_size": 4.5, "mean_absolute_difference_in_changes_between_members_as_percent_of_their_mean_size": 48.7}, "rev-vdW-DF2 against r²SCAN+rVV10": {"on_each_member's_sign": {"agree": 5, "disagree": 0}, "on_each_pair's_order": {"agree": 9, "disagree": 0, "too_close_to_tell": 1}, "mean_difference": -0.14, "mean_absolute_difference_as_percent_of_the_mean_size": 6.8, "mean_absolute_difference_in_changes_between_members_as_percent_of_their_mean_size": 15.8}}}]}